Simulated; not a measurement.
{"property": "structure and energy of a dislocation's core", "host": "GaP", "host_structure": "zinc-blende", "dislocation": "perfect 60° dislocation", "burgers_vector": "1/2⟨110⟩, 3.86 Å long", "line": "⟨110⟩", "glide_plane": "{111}", "form": "Ga core: glide set, with a 5/7 ring and a single period; P core: another bonding, which relaxed from the start 'glide set, with a 5/7 ring and its core atoms paired along the line' (rings as seen along the line)", "series": "The perfect 60° dislocation by host and by form, and the dislocations of GaP.", "cell": "A periodic cell of 288 atoms, 7.7 Å long along the line, has two straight dislocations of opposite sign. Each lies 19 Å from the nearest other, and the cell was strained to cancel its mean stress, except along the line. They were begun undissociated, and the cell is too small for widely split partials. The two cores are chemically unlike, and can carry opposite charges, which shifts each one's electrostatic potential.", "method": "Plane-wave PAW DFT, at 0 K, with no vibrations or spin–orbit coupling. Every run has a cutoff of 330 eV (the middle of its fade, and below the program's default for many elements) and Gaussian smearing of 0.01 eV. r²SCAN relaxed the structures, at its own lattice. The values in HSE06 and a dielectric-dependent r²SCAN hybrid (10.7% exact exchange, which is 1/ε∞ in r²SCAN) are single points on those. Each supercell's energy follows the DFT code's search for lower electronic states, magnetic ones included. Forces are under 0.005 eV/Å on a 1×1×2 k-mesh that is shifted by a quarter step. The final energies and bands are on Γ-centred meshes, of 1×1×6 in r²SCAN, and 1×1×4 in HSE06 and the dielectric-dependent r²SCAN hybrid.", "search": "Classical potentials, fitted to other crystals of this sort or to this one, relaxed 9527 starts from elasticity, some after heating. DFT relaxed 4 of their low or well-known forms. The learned potential PET-MAD then relaxed 320 random leaps from the lowest, and DFT relaxed 2 of its other forms. Only neutral, stoichiometric cells of this period were tried.", "definition": "Energies are for each Å of one dislocation, as the mean of the two. The excess is over the same atoms in the perfect crystal, and depends on this cell. The core's energy is that less the array's anisotropic elastic energy, such that a lone dipole of width d along x has 2 E_core + 2 K ln(d/b). So it depends on the choice of b as the core's radius. The excess volume is the cell's over the crystal's for the same atoms, at the crystal's length along the line. Forms are compared by the core's energy, with r²SCAN's elastic energies in every method.", "known_errors": "This kind of calculation missed its check against measurements. Only 4 of 11 HSE06 level depths were within a factor of 1.5 (median error 61%), and those of partials in CdTe, ZnSe and GaN, which charge each other in these cells, were 680–850% too deep. r²SCAN matched 9 of 11 imaged forms, no better than guessing, missing AlN's edge and GaN's mixed core. Two spacings in CdTe were 1% and 11% too wide. Energies and bond lengths are unchecked. For the lowest forms of 12 partials and Lomer dislocations, a cell with 1.8 times the atoms changed the core's energy by 0.005 eV/Å (2%) on average, and the array's HSE06 gap by 0.05 eV (5%). Split and metallic cores can change several times as much. In 19 random cases, twice as many leaps from another seed found a lower form twice, by up to 0.015 eV/Å (4%), and once missed the first search's, by 0.07 eV/Å (12%). In 58 tests of r²SCAN, PBEsol and RPBE on small cells, these settings gave forces within 0.5% of those at 600 eV with the default cores.", "excess_energy_eV_per_ang": {"r²SCAN": 1.126, "HSE06": 1.124, "dielectric-dependent r²SCAN hybrid": 1.161}, "agreement": "They span 0.037 eV/Å, or 3% of their mean size.", "in_r²SCAN": {"core_energy_eV_per_ang": 0.391, "elastic_energy_eV_per_ang": 0.735, "prefactor_K_eV_per_ang": 0.518, "excess_volume_ang3_per_ang": 1.6, "crystal": {"lattice_ang": {"a": 5.452}, "stiffness_GPa": {"C11": 142, "C12": 61, "C44": 73}}}, "forms": {"energy_over_r²SCAN's_lowest_form_eV_per_ang": {"glide set, with a 5/7 ring and a single period (rings as seen along the line)": {"r²SCAN": 0.0, "HSE06": 0.0, "dielectric-dependent r²SCAN hybrid": 0.0}, "Ga core: glide set, with a 5/7 ring and a single period; P core: another bonding, which relaxed from the start 'glide set, with a 5/7 ring and its core atoms paired along the line' (rings as seen along the line)": {"r²SCAN": 0.032, "HSE06": 0.03, "dielectric-dependent r²SCAN hybrid": 0.034}, "first core: shuffle set, reconstructed, split or spread over 6 Å; second core: another bonding, which relaxed from the start 'shuffle set, reconstructed', split or spread over 6 Å": {"r²SCAN": 0.171, "HSE06": 0.185, "dielectric-dependent r²SCAN hybrid": 0.187}}, "agreement": "No method puts another form more than 0.005 eV/Å below r²SCAN's lowest.", "starts_that_gave_no_form_of_their_own": {"shuffle set, with a fivefold column": "The two dislocations glided towards each other."}}, "Kohn_Sham_levels": {"about": "In eV above the perfect crystal's valence edge, as the potential at the atoms farthest from the cores places it, and at the mesh's k-points. Each lowest_empty_level includes any fall that r²SCAN finds on a mesh with 3×3 points across the line, which catches valleys away from Γ. They include the shifts from the array's strain. Where has_gap is false, bands overlap or are partly filled. bands has up to four filled and four empty ones that reach into the gap (in a magnetic cell each is one spin's), each as its lowest and highest level, its filling, and at its end nearest mid-gap its shares within 2.3 bonds of the Ga core and the P core (where an even spread gives 0.11).", "r²SCAN": {"crystal's_gap": 1.85, "highest_filled_level": 0.63, "lowest_empty_level": 1.11, "has_gap": true}, "HSE06": {"crystal's_gap": 2.23, "highest_filled_level": 0.7, "lowest_empty_level": 1.52, "has_gap": true, "bands": [[-0.21, 0.09, 1.0, 0.09, 0.15], [-0.12, 0.17, 1.0, 0.05, 0.2], [0.5, 0.7, 1.0, 0.0, 0.85], [1.52, 2.2, 0.0, 0.85, 0.0], [1.77, 2.21, 0.0, 0.13, 0.06], [1.8, 2.35, 0.0, 0.42, 0.03], [1.98, 2.35, 0.0, 0.33, 0.18]]}, "dielectric-dependent r²SCAN hybrid": {"crystal's_gap": 2.35, "highest_filled_level": 0.69, "lowest_empty_level": 1.61, "has_gap": true}}, "structure_in_r²SCAN": {"about": "z is along the line, and y normal to {111}. The atoms nearest to a core are given as element, x, y and z in Å from its middle, and Löwdin charge in e (less the cell's mean). Atoms count as bonded within 1.2 times the crystal's bond, and like ones that share no unlike neighbour within 1.22 times their covalent radii's sum and 1.4 bonds (1.5 if both lack a neighbour). A core is named after the element of most of its oddly bonded atoms.", "cell_ang": [[18.23, -18.98, -0.83], [21.8, 18.98, 0.68], [0.0, 0.0, 7.71]], "Ga core": {"period_ang": 3.86, "in_7.71_ang_of_line": {"rings_of_3_4_5_or_7_atoms": {"5": 2, "7": 6}, "atoms_without_their_four_usual_neighbours": {"Ga bonded to 1 Ga and 2 P": 2, "Ga bonded to 1 Ga and 3 P": 2}}, "shortest_and_longest_bonds_ang": {"Ga–P": [2.28, 2.56], "Ga–Ga": [2.4, 2.4]}, "least_and_greatest_bond_angle_deg": [93, 142], "least_and_greatest_Voronoi_volume_percent_over_the_crystal's": [-6.6, 18.7], "electron's_potential_energy_around_it_over_the_far_atoms'_eV": -0.05, "atoms": ["Ga -0.18 1.04 6.15 0.15", "Ga -0.18 1.04 2.29 0.15", "P -2.09 -0.17 2.03 -0.12", "P -2.09 -0.17 5.89 -0.12", "Ga 2.11 0.86 6.86 -0.02", "Ga 2.11 0.86 3.01 -0.02", "Ga -1.43 -2.49 2.36 0.12", "Ga -1.43 -2.49 6.21 0.12", "P 2.99 -0.15 4.89 -0.09", "P 2.99 -0.15 1.04 -0.09", "P -0.09 -3.13 0.50 -0.13", "P -0.09 -3.13 4.36 -0.13", "P -0.51 3.17 5.30 -0.12", "P -0.51 3.17 1.44 -0.12", "Ga -3.27 0.65 0.06 0.12", "Ga -3.27 0.65 3.91 0.12", "Ga 2.36 -2.47 4.66 0.13", "Ga 2.37 -2.47 0.80 0.13", "P 2.64 3.13 7.05 -0.10", "P 2.65 3.13 3.19 -0.10", "Ga -1.60 3.93 3.39 0.10", "Ga -1.60 3.93 7.24 0.10", "Ga 1.65 3.98 5.15 0.09", "Ga 1.65 3.98 1.29 0.09"]}, "P core": {"period_ang": 7.71, "in_7.71_ang_of_line": {"rings_of_3_4_5_or_7_atoms": {"5": 3, "7": 4}, "atoms_without_their_four_usual_neighbours": {"P bonded to 2 Ga and 1 P": 1, "P bonded to 2 Ga and 2 P": 1, "P bonded to 3 Ga": 1, "P bonded to 3 Ga and 1 P": 1}}, "shortest_and_longest_bonds_ang": {"Ga–P": [2.27, 2.54], "P–P": [2.22, 2.24]}, "least_and_greatest_bond_angle_deg": [86, 139], "least_and_greatest_Voronoi_volume_percent_over_the_crystal's": [-8.1, 14.1], "electron's_potential_energy_around_it_over_the_far_atoms'_eV": 0.08, "atoms": ["P 0.69 -0.58 0.83 -0.07", "P 0.69 -0.69 3.07 0.09", "P -1.22 -0.43 6.59 -0.19", "P -1.51 -0.47 2.91 0.04", "Ga -2.14 0.46 0.83 0.12", "Ga -2.38 0.49 4.87 0.07", "Ga 2.59 0.56 3.75 0.11", "Ga 2.62 0.43 0.02 0.10", "Ga 1.07 -2.82 4.11 0.08", "Ga 1.11 -2.83 0.43 0.09", "P -1.62 2.83 1.12 -0.12", "Ga -1.95 -2.63 6.48 0.09", "P -1.66 2.83 4.98 -0.12", "Ga -2.02 -2.78 2.63 0.09", "P 2.06 2.77 7.26 -0.12", "P 2.06 2.86 3.40 -0.12", "Ga 0.76 3.52 5.26 0.14", "Ga 0.77 3.54 1.37 0.13", "P 3.71 -0.27 5.75 -0.10", "P -1.04 -3.61 0.66 -0.10", "P -1.04 -3.61 4.53 -0.10", "P 3.89 -0.26 1.94 -0.10", "P 2.11 -3.47 6.11 -0.08", "P 2.23 -3.66 2.27 -0.10"]}}, "run_times": ["r²SCAN relaxations of a clean dipole's atoms and cell, in the DFT code, 5 runs (288 atoms): 1,134 to 1,415 s each on 16 vCPUs (AMD EPYC).", "r²SCAN band edges of a clean dipole, in the DFT code, 2 runs (288 atoms): 76 to 123 s each on 16 vCPUs (AMD EPYC).", "r²SCAN band edges of a clean dipole, in the DFT code (288 atoms): 37 s on one H100.", "r²SCAN single point of a clean dipole, with a search for lower electronic states, in the DFT code (288 atoms): 26 s on one H100.", "HSE06 single point of a clean dipole, with a search for lower electronic states, in the DFT code (288 atoms): 48 s on one H100.", "dielectric-dependent r²SCAN hybrid single point of a clean dipole, with a search for lower electronic states, in the DFT code (288 atoms): 63 s on one H100.", "a search for other forms of the cores, with the learned potential PET-MAD, 2 runs (288 atoms): 783 to 865 s each on 16 vCPUs (AMD EPYC).", "r²SCAN single point of the perfect supercell, with a search for lower electronic states, in the DFT code (288 atoms): 22 s on one H200.", "HSE06 single point of the perfect supercell, with a search for lower electronic states, in the DFT code (288 atoms): 38 s on one H100.", "dielectric-dependent r²SCAN hybrid single point of the perfect supercell, with a search for lower electronic states, in the DFT code (288 atoms): 58 s on one H200."]}